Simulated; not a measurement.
{"reaction": "Rh(EtCp)(CO) + CH4 → RhH(EtCp)(CH3)(CO)", "what": "Oxidative addition in the gas: the metal inserts into the C–H bond of CH4.", "abbreviations": {"EtCp": "ethylcyclopentadienyl, C7H9"}, "about": "One reaction of two uncharged molecules in the gas. The first is a precursor for atomic layer or chemical vapour deposition, a fragment of one or the product of its earlier exchanges, and the other a co-reactant, etchant, by-product or radical that it may meet. Such reactions run where doses overlap, and are only analogues of those on a surface. The reaction was listed by rule, so the same pair may react faster in another way, and its molecules may never have been made. Each is taken as a monomer, though some, such as BH3 and many of Al's, dimerise. Formulas show which atoms are joined, and no multiple bonds.", "method": {"program": "PySCF 2.15.1, in Gaussian basis sets with density fitting. Elements beyond Kr have scalar-relativistic core potentials, and lighter ones no relativity.", "search": "The learned potential OrbMol-v2 searched each molecule's shapes, conformers and spins. It sought the path from random guesses with the bonds half made, and by drawing the free molecules together, and followed each saddle down on both sides. Isomers of one complex are taken to interconvert freely.", "structures": "The lowest few forms of each molecule and the lowest path's saddles were relaxed in ωB97X-D3(BJ), in def2-TZVP with def2-SVP on C and H. So were that path's intermediates, and the reactants' complex and the deepest one where the potential binds them by over 34 kJ/mol, in one whole spin. That functional also gave the harmonic vibrations (by finite differences), the dipoles, the Mayer bond orders and the Hirshfeld charges, whose free atoms are spherical, spin-restricted Hartree–Fock ones.", "energies": "Single points on those structures in def2-TZVPD, with no counterpoise correction. ωB97M-V is the main method, and each molecule has the spin that is lowest in it. Open shells are unrestricted, and so is a singlet saddle, pair's complex or molecule with a partly filled d shell, where ωB97X-D3(BJ) finds that lower. Those states were tested for stability only in that functional, from which the others start. The d⁰ molecules of Cr, Ru and Os were tested too, unless a doubt says otherwise, but are taken as open shells only where all four functionals prefer that by 8 kJ/mol or more, since exact exchange favours it. Other singlet molecules are restricted and untested. r²SCAN has no exact exchange, and usually puts barriers too low. Spin–orbit coupling is left out, but for the levels of free O, OH and halogen atoms, which are from separate first-order PBE0 runs in our DFT code.", "thermal_terms": "Ideal gases at 1 bar, of rigid rotors with unscaled harmonic vibrations, each in one conformer. The entropy of modes under about 100 cm⁻¹ is damped by Grimme's formula. All the methods share these terms.", "rates": "Transition-state theory from the free reactants over each saddle, with Eckart's tunnelling. That is in series with their meeting, as hard spheres 5 Å across, and with the products' parting, by detailed balance with such a meeting (or for a single product, with its falling apart at kT/h). They're forward rates, in the limit of high pressure, with any complex in a steady state. An error of 10 kJ/mol changes one eightfold at 300 °C. The shared entropies' error can be tenfold too, and isn't in the spread."}, "known_errors": ["Against measurements on small molecules, ωB97M-V missed three of our five marks. Its reaction enthalpies are off by 7 kJ/mol on average (8%) in 27 cases with no transition metal, which passed, and by 20 (24%) in 14 with one, which missed. Its 16 rates of abstraction are off threefold on average, which passed. Its 12 other rates are off twentyfold, and their changes between like cases by 106%, which missed. The worst are its only two of transition metals: Ti(NMe2)4 with NH3 is ten million times too slow, for no known reason, and Fe(CO)4 with H2, which changes spin, 20,000 times too fast. Its 20 activation energies are off by 7 kJ/mol (42%), which missed. In that order CCSD(T), which lacks that Ti case, is off by 6%, 16%, elevenfold, eightfold and 21%. Four more cases have no calculated rate. Nearly all the rates are of silanes and germanes, and none is of Mo, W, Ru, Rh or Ir, nor of an exchange between centres, a silylation, an addition to an oxo or a transfer of O.", "In 47 random cases with a rate, most of them small, a separate search from other random starts gave one over ten times higher in 1 (2%), by 300,000 times, and over ten times lower in 2.", "DFT refines only the potential's lowest saddle for a stage, unless that fails. "], "molecules": {"Rh(EtCp)(CO)": {"spin": "singlet", "other_spins_over_it_kJ_mol": {"triplet": {"ωB97M-V": 6.3, "PW6B95-D3(BJ)": 6.6, "PBE0-D3(BJ)": 3.0, "r²SCAN-D4": 2.0}}, "charges_e": ["Rh +0.21"], "dipole_D": 2.0, "symmetry_number": 1}, "CH4": {"spin": "singlet", "reacting_bonds": ["C–H 1.10 Å, order 1.00"], "dipole_D": 0.0, "symmetry_number": 12}, "RhH(EtCp)(CH3)(CO)": {"spin": "singlet", "reacting_bonds": ["Rh–C 2.08 Å, order 0.96", "Rh–H 1.54 Å, order 0.86"], "charges_e": ["Rh +0.32"], "dipole_D": 2.4, "symmetry_number": 1}}, "the_parted_bond_in_the_product": "C–H 2.36 Å, order 0.05", "reaction_enthalpy_at_298_K_kJ_mol": {"ωB97M-V": -68.3, "PW6B95-D3(BJ)": -58.4, "PBE0-D3(BJ)": -72.5, "r²SCAN-D4": -88.0, "range": "29.6 kJ/mol, 41% of their mean size", "signs": "agree"}, "of_which_zero_point_kJ_mol": 7.3, "reaction_entropy_at_298_K_J_mol_K": -155.5, "ωB97M-V_reaction_free_energy_at_1_bar_kJ_mol": {"100 °C": -10.2, "200 °C": 5.2, "300 °C": 20.4, "400 °C": 35.4}, "paths": [{"whole_spin": "singlet", "tries": 232, "path": "The lowest found. A lower one may exist.", "stages": [{"no_barrier": "On the potential the free reactants can fall together into an intermediate with both the old and the new bonds with no barrier. ωB97X-D3(BJ) single points at 21 places on that approach, from +10 to -52 kJ/mol over those molecules in their lowest spins, show none over 4 kJ/mol, though one between two of them wouldn't show, and that functional and basis tend to bind more than ωB97M-V does."}, {"saddle_between": "an intermediate with both the old and the new bonds and the product, by descents on the potential, whose saddle is like this one", "imaginary_mode_cm-1": "848i", "enthalpy_over_the_free_reactants_at_298_K_kJ_mol": {"ωB97M-V": -22.1, "PW6B95-D3(BJ)": -14.0, "PBE0-D3(BJ)": -30.2, "r²SCAN-D4": -39.1, "range": "25.1 kJ/mol, 95% of their mean size", "signs": "agree"}, "of_which_zero_point_kJ_mol": 1.1, "entropy_at_298_K_J_mol_K": -137.3, "parting": ["C–H 1.48 Å, order 0.37"], "forming": ["Rh–C 2.17 Å, order 0.66", "Rh–H 1.57 Å, order 0.62"], "charge_on_the_first_reactants_atoms_e": 0.06, "structure_Å": "Rh 0.00 0.00 0.00; C -3.35 -1.31 1.37; H -3.27 -0.75 0.43; H -3.25 -2.38 1.14; H -4.35 -1.15 1.79; C -2.27 -0.86 2.36; H -2.37 -1.43 3.30; H -2.43 0.20 2.63; C -0.86 -1.02 1.85; C -0.36 -2.04 1.01; H -0.93 -2.84 0.55; C 1.04 -1.78 0.81; H 1.72 -2.39 0.21; C 1.44 -0.68 1.64; H 2.44 -0.28 1.74; C 0.26 -0.17 2.22; H 0.19 0.69 2.89; C -1.02 1.51 -0.32; O -1.66 2.44 -0.52; C 0.13 -0.45 -2.12; H 1.02 -1.01 -2.44; H 0.90 0.44 -1.21; H -0.73 -1.13 -2.12; H -0.07 0.35 -2.85"}], "lowest_complexes_found": [{"what": "an intermediate with both the old and the new bonds", "enthalpy_over_the_free_reactants_at_298_K_kJ_mol": {"ωB97M-V": -46.2, "PW6B95-D3(BJ)": -41.3, "PBE0-D3(BJ)": -48.2, "r²SCAN-D4": -51.2, "range": "9.9 kJ/mol, 21% of their mean size", "signs": "agree"}, "entropy_at_298_K_J_mol_K": -130.5, "parting": ["C–H 1.14 Å, order 0.82"], "forming": ["Rh–C 2.48 Å, order 0.25", "Rh–H 1.88 Å, order 0.20"], "charge_on_the_first_reactants_atoms_e": -0.03}]}], "rates": {"°C": [100, 200, 300, 400], "log10_rate_constant_cm3_per_molecule_and_s": {"ωB97M-V": [-10.6, -11.1, -11.4, -11.6], "PW6B95-D3(BJ)": [-11.7, -12.0, -12.1, -12.2], "PBE0-D3(BJ)": [-9.6, -10.2, -10.7, -11.0], "r²SCAN-D4": [-9.3, -9.5, -9.9, -10.3], "range": [2.4, 2.5, 2.2, 1.9]}, "ωB97M-V_log10_chance_per_collision": [-1.3, -1.9, -2.2, -2.5], "ωB97M-V_limited_at_300_°C_by": "a saddle", "ωB97M-V_tunnelling_factor_at_the_highest_saddle": [1.0, 1.0, 1.0, 1.0]}, "doubts": ["A single product has to lose its energy in collisions, so at a reactor's low pressure the rate can be far lower, or the product may fall apart in another way.", "Some of these results are doubtful; see the notes after them."], "notes_on_the_results": {"doubts": ["Its highest saddle lies below the free reactants in electronic energy, where transition-state theory overstates the rate."]}, "run_times": ["search over shapes, conformers and spins, with the learned potential OrbMol-v2, 3 runs (5 to 24 atoms): 9 to 272 s each on 4 vCPUs (AMD EPYC, Intel Xeon).", "ωB97X-D3(BJ) relaxations and vibrations, and single points in four functionals, in PySCF (19 atoms): 4,053 s on 16 vCPUs (AMD EPYC).", "ωB97X-D3(BJ) relaxations and vibrations, and single points in four functionals, in PySCF (5 atoms): 15 s on 4 vCPUs (AMD EPYC).", "ωB97X-D3(BJ) relaxations and vibrations, and single points in four functionals, in PySCF (24 atoms): 5,074 s on 8 vCPUs (AMD EPYC).", "search for a reaction's path, with the learned potential OrbMol-v2, 2 runs (24 atoms): 795 to 890 s each on 16 vCPUs (AMD EPYC).", "ωB97X-D3(BJ) single points along a path, in PySCF (24 atoms): 1,476 s on 8 vCPUs (AMD EPYC).", "ωB97X-D3(BJ) saddle search and vibrations, and single points in four functionals, in PySCF (24 atoms): 1,581 s on 8 vCPUs (AMD EPYC).", "ωB97X-D3(BJ) relaxation of a complex, its vibrations, and single points in four functionals, in PySCF, 2 runs (24 atoms): 2,548 to 3,565 s each on 8 vCPUs (AMD EPYC)."]}